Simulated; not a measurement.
{"material": "amorphous Si₅₃La₂₉Al₁₈ oxide", "family": "silicate, aluminate and oxynitride glasses", "design": {"Al": 18, "Mg": 0, "Sr": 0, "La": 29, "Y": 0, "Sc": 0, "Ta": 0, "Ti": 0, "nitrogen": 0}, "nominal_atomic_percent": {"Si": 19.17, "La": 10.49, "Al": 6.51, "O": 63.83}, "method": "One small cell of this glass, which a learned potential quenched from the melt. r²SCAN in the DFT code relaxed the atoms without spin, in a cell whose volume the potential had set, and HSE06 was run on the result. A gap lies between a cell's highest filled and lowest empty levels at Γ, so tail and defect states count. The formation energy is from the elements' crystals and O₂ and N₂ molecules, with no correction. The quench is many orders of magnitude faster than any real melt's, and the glass has no hydrogen or pores, so a deposited film may be denser or lighter. This composition may crystallise or unmix when it is really melted.", "check_against_measurements": "None of these values has been checked against measurements.", "atoms_in_the_cell": {"Al": 6, "La": 8, "O": 53, "Si": 16}, "shows_crystalline_order": false, "formation_energy_ev_per_atom": -3.171, "r2scan_gap_ev": 4.61, "hse06_gap_ev": 5.798, "relaxation": {"converged": true, "steps": 7, "energy_change_ev": -0.12, "largest_force_left_ev_per_angstrom": 0.062}, "structure_from_the_learned_potential": {"cubic_cell_side_angstrom": 10.607, "positions_angstrom": {"Al": [[0.223, 10.16, 6.035], [1.808, 6.856, 9.926], [0.212, 3.992, 10.35], [0.897, 10.18, 3.136], [7.45, 2.814, 3.241], [2.947, 5.604, 5.518]], "La": [[0.047, 4.535, 4.369], [6.853, 6.883, 3.985], [0.994, 0.901, 9.566], [3.337, 9.281, 7.337], [2.46, 2.046, 5.911], [7.622, 1.975, 10.311], [7.078, 9.217, 7.329], [8.28, 5.646, 8.144]], "O": [[1.459, 2.859, 3.452], [4.986, 6.08, 1.127], [1.407, 0.667, 1.826], [9.406, 6.601, 4.218], [5.085, 0.226, 3.067], [6.564, 4.046, 4.141], [2.499, 6.949, 0.894], [3.198, 7.308, 8.879], [7.695, 6.15, 2.045], [0.374, 7.744, 9.632], [1.898, 4.23, 5.839], [8.036, 7.409, 6.196], [5.02, 2.961, 6.116], [8.55, 3.603, 2.069], [10.048, 5.808, 6.585], [5.434, 9.6, 8.967], [5.098, 0.62, 0.443], [4.543, 8.684, 0.727], [1.766, 8.698, 3.28], [9.217, 0.241, 6.018], [8.414, 7.837, 8.887], [1.3, 3.036, 0.759], [1.158, 0.287, 4.732], [9.075, 8.567, 0.731], [8.281, 0.468, 1.137], [9.892, 2.758, 9.51], [3.62, 5.193, 7.683], [3.558, 2.167, 1.996], [9.756, 10.107, 9.262], [4.13, 4.204, 10.038], [6.004, 2.212, 8.631], [8.8, 2.694, 4.764], [6.263, 9.28, 4.984], [1.35, 0.151, 7.282], [1.585, 5.039, 9.528], [6.796, 4.852, 6.656], [10.54, 8.438, 6.026], [9.5, 5.131, 0.159], [7.285, 9.206, 2.645], [2.011, 5.984, 3.913], [4.035, 7.496, 3.048], [7.038, 1.28, 6.505], [4.644, 5.371, 5.129], [5.147, 7.576, 7.142], [5.673, 6.075, 9.177], [4.431, 0.701, 6.864], [9.82, 9.859, 2.938], [3.01, 10.196, 9.666], [7.391, 0.93, 3.985], [6.243, 2.331, 1.973], [2.905, 7.489, 5.556], [6.905, 4.482, 0.12], [2.437, 2.783, 8.367]], "Si": [[9.603, 7.153, 5.742], [5.785, 4.306, 5.544], [8.215, 4.943, 1.178], [5.599, 1.8, 7.149], [4.504, 9.915, 10.251], [4.952, 1.372, 1.885], [3.957, 7.343, 1.41], [2.598, 7.521, 3.916], [8.69, 9.697, 1.831], [6.442, 10.177, 3.681], [8.242, 1.326, 5.389], [2.932, 4.204, 8.888], [1.91, 2.215, 2.05], [9.585, 8.574, 9.779], [4.478, 6.557, 8.159], [5.39, 5.141, 10.5]]}}, "structure_relaxed_by_dft": {"cubic_cell_side_angstrom": 10.607, "positions_angstrom": {"Al": [[0.22, 10.168, 6.053], [1.812, 6.864, 9.929], [0.229, 3.976, 10.373], [0.869, 10.18, 3.146], [7.45, 2.811, 3.244], [2.92, 5.623, 5.469]], "La": [[0.058, 4.562, 4.334], [6.922, 6.895, 4.004], [0.952, 0.885, 9.586], [3.311, 9.301, 7.356], [2.458, 2.056, 5.889], [7.592, 1.952, 10.327], [7.103, 9.22, 7.359], [8.275, 5.622, 8.11]], "O": [[1.453, 2.811, 3.51], [5.027, 6.112, 1.141], [1.375, 0.663, 1.833], [9.43, 6.64, 4.243], [5.079, 0.197, 3.061], [6.55, 4.051, 4.114], [2.513, 6.952, 0.892], [3.203, 7.332, 8.884], [7.751, 6.146, 2.061], [0.388, 7.763, 9.608], [1.877, 4.257, 5.842], [8.053, 7.433, 6.211], [5.007, 2.96, 6.088], [8.541, 3.578, 2.048], [10.044, 5.824, 6.609], [5.464, 9.649, 8.981], [5.066, 0.64, 0.439], [4.542, 8.695, 0.715], [1.735, 8.693, 3.261], [9.202, 0.226, 6.009], [8.409, 7.803, 8.898], [1.286, 3.043, 0.82], [1.158, 0.275, 4.746], [9.132, 8.559, 0.731], [8.319, 0.441, 1.084], [9.913, 2.744, 9.522], [3.65, 5.183, 7.724], [3.537, 2.138, 2.059], [9.688, 10.09, 9.217], [4.153, 4.223, 10.088], [6.027, 2.226, 8.581], [8.775, 2.689, 4.74], [6.278, 9.258, 4.969], [1.339, 0.183, 7.303], [1.601, 5.036, 9.558], [6.8, 4.863, 6.591], [10.564, 8.447, 6.062], [9.524, 5.117, 0.188], [7.273, 9.192, 2.616], [1.99, 5.992, 3.883], [4.026, 7.51, 3.041], [7.023, 1.256, 6.466], [4.614, 5.364, 5.107], [5.142, 7.581, 7.149], [5.684, 6.097, 9.182], [4.428, 0.692, 6.835], [9.785, 9.86, 2.965], [3.004, 10.174, 9.653], [7.388, 0.912, 3.953], [6.226, 2.321, 1.977], [2.891, 7.501, 5.522], [6.924, 4.509, 0.12], [2.468, 2.784, 8.412]], "Si": [[9.627, 7.173, 5.769], [5.759, 4.306, 5.506], [8.235, 4.936, 1.187], [5.595, 1.795, 7.116], [4.496, 9.922, 10.247], [4.934, 1.354, 1.899], [3.971, 7.351, 1.409], [2.577, 7.527, 3.885], [8.69, 9.672, 1.823], [6.442, 10.158, 3.667], [8.23, 1.302, 5.358], [2.96, 4.204, 8.925], [1.884, 2.197, 2.088], [9.582, 8.561, 9.764], [4.478, 6.569, 8.173], [5.414, 5.175, 10.508]]}}, "run_times": ["a learned potential's quench at 7 K/ps in LAMMPS, 4 melts to a run, 4 runs (398 to 401 atoms): 4,823 to 4,955 s each on 4 vCPUs (AMD EPYC).", "a learned potential's quench of 6 small cells in LAMMPS (80 atoms): 303 s on 4 vCPUs (AMD EPYC).", "r²SCAN relaxation, 6 runs (80 to 83 atoms): 30 to 73 s each on 16 vCPUs (AMD EPYC).", "r²SCAN single point, 6 runs (80 to 83 atoms): 6 to 11 s each on 16 vCPUs (AMD EPYC, Intel Xeon).", "HSE06 single point, 6 runs (80 to 83 atoms): 14 to 23 s each on 16 vCPUs (AMD EPYC)."]}